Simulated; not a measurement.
{"series": "Pairs of Zr on a site of Y with a defect on a site of O in bixbyite Y2O3, at the charge -1", "what_changes": "the partner", "about": "These values are gathered from the members' own records, and the series may have further members that aren't given here. A pair of members is compared in the methods that have both. The methods disagree on it if two put it in opposite orders, each by more than any stated margin, and it's otherwise too close to tell if one is within that margin. Signs are counted likewise. A percentage is null where the mean size is within the margin. Agreement between methods doesn't show that they're right.", "quantities": [{"quantity": "the relaxation volume with the Fermi level tied to the valence band's edge, in Å³", "methods_and_checks": ["Plane-wave PAW DFT, from supercells' stresses, with each method on its own lattice. Against measurements, and as a share of their mean size, HSE06 missed the volumes of 12 dopants in Si, Ge, GaAs and diamond by 20% on average, the pressure shifts of 16 levels in Si, Ge, GaAs and InP by 19%, and the traceless dipoles of 6 defects in Si and diamond by 26%, with every clear sign right. Most of those levels' shifts are largely the band's own. No other host was checked, and so no oxide or nitride."], "members": [{"member": "F on a site of O", "HSE06": 3.8, "DD-r²SCAN": 3.5, "r²SCAN": 3.6}, {"member": "a vacancy of O", "HSE06": 0.5, "HSEsol": 0.2}]}]}